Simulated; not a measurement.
{"reaction": "MoOCl3 + HCOOH → MoO(HCOO)Cl2 + HCl", "what": "Protolysis in the gas: the HCOO of HCOOH takes the place of Cl on Mo, and that leaves with its H.", "abbreviations": {"HCOO": "formate"}, "about": "One reaction of two uncharged molecules in the gas. The first is a precursor for atomic layer or chemical vapour deposition, a fragment of one or the product of its earlier exchanges, and the other a co-reactant, etchant, by-product or radical that it may meet. Such reactions run where doses overlap, and are only analogues of those on a surface. The reaction was listed by rule, so the same pair may react faster in another way, and its molecules may never have been made. Each is taken as a monomer, though some, such as BH3 and many of Al's, dimerise. Formulas show which atoms are joined, and no multiple bonds.", "method": {"program": "PySCF 2.15.1, in Gaussian basis sets with density fitting. Elements beyond Kr have scalar-relativistic core potentials, and lighter ones no relativity.", "search": "The learned potential OrbMol-v2 searched each molecule's shapes, conformers and spins. It sought the path from random guesses with the bonds half made, and by drawing the free molecules together, and followed each saddle down on both sides. Isomers of one complex are taken to interconvert freely.", "structures": "The lowest few forms of each molecule and the lowest path's saddles were relaxed in ωB97X-D3(BJ), in def2-TZVP with def2-SVP on C and H. So were that path's intermediates, and the reactants' complex and the deepest one where the potential binds them by over 34 kJ/mol, in one whole spin. That functional also gave the harmonic vibrations (by finite differences), the dipoles, the Mayer bond orders and the Hirshfeld charges, whose free atoms are spherical, spin-restricted Hartree–Fock ones.", "energies": "Single points on those structures in def2-TZVPD, with no counterpoise correction. ωB97M-V is the main method, and each molecule has the spin that is lowest in it. Open shells are unrestricted, and so is a singlet saddle, pair's complex or molecule with a partly filled d shell, where ωB97X-D3(BJ) finds that lower. Those states were tested for stability only in that functional, from which the others start. The d⁰ molecules of Cr, Ru and Os were tested too, unless a doubt says otherwise, but are taken as open shells only where all four functionals prefer that by 8 kJ/mol or more, since exact exchange favours it. Other singlet molecules are restricted and untested. r²SCAN has no exact exchange, and usually puts barriers too low. Spin–orbit coupling is left out, but for the levels of free O, OH and halogen atoms, which are from separate first-order PBE0 runs in our DFT code.", "CCSD(T)": "On restricted Hartree–Fock orbitals with a frozen core, in def2-TZVPP, plus MP2's change on going to def2-QZVPP. It isn't extrapolated to a complete basis. Transition metals' outer s and p shells, and the d shells of Ga to Br and In to I, are correlated in these valence bases with no counterpoise correction, which overbinds their saddles and complexes (by up to 26 kJ/mol, or 39%, in a few tests in MP2).", "thermal_terms": "Ideal gases at 1 bar, of rigid rotors with unscaled harmonic vibrations, each in one conformer. The entropy of modes under about 100 cm⁻¹ is damped by Grimme's formula. All the methods share these terms.", "rates": "Transition-state theory from the free reactants over each saddle, with Eckart's tunnelling. That is in series with their meeting, as hard spheres 5 Å across, and with the products' parting, by detailed balance with such a meeting (or for a single product, with its falling apart at kT/h). They're forward rates, in the limit of high pressure, with any complex in a steady state. An error of 10 kJ/mol changes one eightfold at 300 °C. The shared entropies' error can be tenfold too, and isn't in the spread."}, "known_errors": ["Against measurements on small molecules, ωB97M-V missed three of our five marks. Its reaction enthalpies are off by 7 kJ/mol on average (8%) in 27 cases with no transition metal, which passed, and by 20 (24%) in 14 with one, which missed. Its 16 rates of abstraction are off threefold on average, which passed. Its 12 other rates are off twentyfold, and their changes between like cases by 106%, which missed. The worst are its only two of transition metals: Ti(NMe2)4 with NH3 is ten million times too slow, for no known reason, and Fe(CO)4 with H2, which changes spin, 20,000 times too fast. Its 20 activation energies are off by 7 kJ/mol (42%), which missed. In that order CCSD(T), which lacks that Ti case, is off by 6%, 16%, elevenfold, eightfold and 21%. Four more cases have no calculated rate. Nearly all the rates are of silanes and germanes, and none is of Mo, W, Ru, Rh or Ir, nor of an exchange between centres, a silylation, an addition to an oxo or a transfer of O.", "In 47 random cases with a rate, most of them small, a separate search from other random starts gave one over ten times higher in 1 (2%), by 300,000 times, and over ten times lower in 2.", "DFT refines only the potential's lowest saddle for a stage, unless that fails. "], "molecules": {"MoOCl3": {"spin": "doublet", "reacting_bonds": ["Mo–Cl 2.24 Å, order 1.09"], "charges_e": ["Mo +0.76"], "dipole_D": 0.93, "symmetry_number": 1}, "HCOOH": {"spin": "singlet", "reacting_bonds": ["H–O 0.97 Å, order 0.95"], "dipole_D": 1.52, "symmetry_number": 1}, "MoO(HCOO)Cl2": {"spin": "doublet", "reacting_bonds": ["Mo–O 2.12 Å, order 0.53; summed over that group's 2 donor atoms, 1.05"], "charges_e": ["Mo +0.80"], "dipole_D": 4.06, "symmetry_number": 1}, "HCl": {"spin": "singlet", "reacting_bonds": ["H–Cl 1.28 Å, order 0.99"], "dipole_D": 1.26, "symmetry_number": 1}}, "reaction_enthalpy_at_298_K_kJ_mol": {"ωB97M-V": -26.8, "PW6B95-D3(BJ)": -17.7, "PBE0-D3(BJ)": -15.2, "r²SCAN-D4": -20.4, "CCSD(T)": -30.5, "range": "15.3 kJ/mol, 69% of their mean size", "signs": "agree"}, "of_which_zero_point_kJ_mol": -9.2, "reaction_entropy_at_298_K_J_mol_K": -42.9, "ωB97M-V_reaction_free_energy_at_1_bar_kJ_mol": {"100 °C": -11.0, "200 °C": -7.3, "300 °C": -3.8, "400 °C": -0.5}, "paths": [{"whole_spin": "doublet", "tries": 192, "path": "The lowest found. A lower one may exist.", "stages": [{"saddle_between": "the reactants' complex and the products' complex, by descents in DFT", "imaginary_mode_cm-1": "194i", "enthalpy_over_the_free_reactants_at_298_K_kJ_mol": {"ωB97M-V": -13.0, "PW6B95-D3(BJ)": -5.0, "PBE0-D3(BJ)": -8.3, "r²SCAN-D4": -15.7, "CCSD(T)": -13.9, "range": "10.7 kJ/mol, 96% of their mean size", "signs": "agree"}, "of_which_zero_point_kJ_mol": -5.7, "entropy_at_298_K_J_mol_K": -189.6, "parting": ["Mo–Cl 2.60 Å, order 0.47", "H–O 1.59 Å, order 0.12"], "forming": ["Mo–O 2.07 Å, order 0.55; summed over that group's 2 donor atoms, 0.75", "H–Cl 1.35 Å, order 0.79"], "charge_on_the_first_reactants_atoms_e": 0.08, "spin_on_them": 0.96, "structure_Å": "Mo 0.00 0.00 0.00; Cl 2.21 -0.42 -0.31; Cl -2.46 -0.39 0.73; Cl 0.34 0.61 2.16; O -0.30 1.33 -0.90; O -0.34 -1.65 -1.20; C -0.47 -2.67 -0.43; H -0.47 -3.66 -0.91; O -0.61 -2.53 0.80; H -1.83 -1.54 1.03"}], "lowest_complexes_found": [{"what": "the reactants' complex", "enthalpy_over_the_free_reactants_at_298_K_kJ_mol": {"ωB97M-V": -91.2, "PW6B95-D3(BJ)": -82.9, "PBE0-D3(BJ)": -88.0, "r²SCAN-D4": -88.4, "range": "8.3 kJ/mol, 9% of their mean size", "signs": "agree"}, "entropy_at_298_K_J_mol_K": -176.3, "parting": ["Mo–Cl 2.35 Å, order 0.83", "H–O 1.00 Å, order 0.86"], "forming": ["Mo–O 2.19 Å, order 0.28", "H–Cl 2.03 Å, order 0.17"], "charge_on_the_first_reactants_atoms_e": -0.16, "spin_on_them": 0.98}]}], "rates": {"°C": [100, 200, 300, 400], "log10_rate_constant_cm3_per_molecule_and_s": {"ωB97M-V": [-14.5, -14.6, -14.7, -14.7], "PW6B95-D3(BJ)": [-15.6, -15.5, -15.4, -15.3], "PBE0-D3(BJ)": [-15.1, -15.2, -15.1, -15.1], "r²SCAN-D4": [-14.1, -14.3, -14.4, -14.5], "CCSD(T)": [-14.4, -14.5, -14.6, -14.6], "range": [1.5, 1.2, 1.0, 0.8]}, "ωB97M-V_log10_chance_per_collision": [-5.0, -5.2, -5.3, -5.4], "ωB97M-V_limited_at_300_°C_by": "a saddle", "ωB97M-V_tunnelling_factor_at_the_highest_saddle": [1.0, 1.0, 1.0, 1.0]}, "doubts": ["Some of these results are doubtful; see the notes after them."], "notes_on_the_results": {"doubts": ["Its highest saddle lies below the free reactants in electronic energy, where transition-state theory overstates the rate. No barrier was sought on the way into the complex before it."]}, "run_times": ["search over shapes, conformers and spins, with the learned potential OrbMol-v2, 4 runs (2 to 8 atoms): 10 to 36 s each on 4 vCPUs (AMD EPYC).", "ωB97X-D3(BJ) relaxations and vibrations, and single points in four functionals, in PySCF, 2 runs (5 to 8 atoms): 859 to 1,718 s each on 16 vCPUs (AMD EPYC).", "ωB97X-D3(BJ) relaxations and vibrations, and single points in four functionals, in PySCF, 2 runs (2 to 5 atoms): 8 to 63 s each on 4 vCPUs (AMD EPYC).", "search for a reaction's path, with the learned potential OrbMol-v2, 2 runs (10 atoms): 143 to 393 s each on 16 vCPUs (AMD EPYC, Intel Xeon).", "ωB97X-D3(BJ) saddle search and vibrations, and single points in four functionals, in PySCF (10 atoms): 2,996 s on 8 vCPUs (AMD EPYC).", "ωB97X-D3(BJ) relaxation of a complex, its vibrations, and single points in four functionals, in PySCF (10 atoms): 2,223 s on 8 vCPUs (AMD EPYC).", "CCSD(T) in a triple-zeta basis, and MP2 in that and a quadruple-zeta one, in PySCF (10 atoms): 11,494 s on 32 vCPUs (AMD EPYC).", "CCSD(T) in a triple-zeta basis, and MP2 in that and a quadruple-zeta one, in PySCF, 2 runs (5 to 8 atoms): 1,049 to 4,019 s each on 16 vCPUs (AMD EPYC).", "CCSD(T) in a triple-zeta basis, and MP2 in that and a quadruple-zeta one, in PySCF, 2 runs (2 to 5 atoms): 4 to 26 s each on 4 vCPUs (AMD EPYC)."]}